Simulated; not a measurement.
{"material": "Fm-3m Th(111) on C2/m Y₂Si₂O₇(010)", "family": "metals on semiconductors and insulators", "design": {"substrate": "Y2Si2O7", "film": "Th", "fit": 1}, "method": "One abrupt interface between two stoichiometric slabs in vacuum, at 0 K, with the film strained to the substrate. Indices are on the axes of each space group's standard setting. Each crystal was relaxed beforehand in r²SCAN+rVV10 in VASP. The learned potential PET-MAD ranked its faces and endings, and with D3 chose the arrangement, and but for magnetic metals and some other magnets set the film's thinning and inner displacements and each slab's far face, which DFT holds as they are. r²SCAN+rVV10 in our DFT code (PAW, 480 eV, dipole correction) relaxed up to 6 Å on each side of the interface, and the same atoms of each slab alone, for up to three pairs of endings. The values are those of the pair with the highest work of separation less the cost of its two cuts, which is the potential's less what the bare slabs gain in DFT. Band edges are those of the unstrained bulk crystals in HSE06, plus any spin–orbit shift from r²SCAN in VASP, lined up by the atoms' potentials in each slab's middle, and followed to the interface along any field there.", "check_against_measurements": {"summary": "The barriers were compared with published measurements on 249 pairs, whatever face was measured and with a pair's two barriers related by its measured gap, and were 0.45 eV off for electrons and 0.53 for holes (root mean square), with the largest misses on wide gaps. Their differences between two substrates under one metal beat predicting none, though for electrons only narrowly without the gaps of over 5 eV, but those between two metals on one substrate didn't: they were 0.44 eV off against 0.38, though 70% of those measured at 0.2 eV or more had the right sign. The works were compared with those of 62 pairs, mostly from liquid drops on ceramics or glass and then raised by 28% (the median by which the solid metals' calculated surface energies exceed their liquids' measured surface tensions), and were 0.76 J/m² too high on average, most of all on nitrides, SiC and diamond, and their differences were worse than predicting none (1.04 against 0.54 J/m²). The dipole is unchecked. Where two metals' barriers were calculated to differ by 0.65 eV or more, the measured difference was typically a third of that, so a ranking of metals is the calculation's, and may not hold in real contacts. The 25 electron barriers that were calculated at 0.6 eV or less, with 1.5 eV or more for holes, were 0.5 eV too low on average. About a fifth of the library was added after this comparison: most of its magnets, ordered alloys and semimetals, every crystal of over 24 atoms, and those with Pr, Nd or a noble gas. Eleven electron barriers with those metals, seven of them Cr's, were then 0.77 eV off, or 0.43 without Cr on BN, which was 2.2 eV too low. Three more were stopped unfinished.", "properties": {"electron barrier": {"bar": "missed, with an error in a change of substrate of 0.63 eV, against a bar of 0.40 and 1.31 for predicting no change", "least_change_taken_as_resolved": "0.65 eV"}, "hole barrier": {"bar": "missed, with an error in a change of substrate of 0.80 eV, against a bar of 0.40 and 1.71 for predicting no change", "least_change_taken_as_resolved": "0.8 eV"}}, "failed": {"a barrier's change between two metals on one substrate": "an error of 0.44 eV, against a bar of 0.40 and 0.38 for predicting no change", "work of separation": "an error in a change of 1.04 J/m², against a bar of 0.45 and 0.54 for predicting no change"}}, "known_limit": "Against measurements of liquid metals on crystals with a gap, this method's works of separation did worse than predicting no change. They are those of ideal, clean faces, and can be many times the measured ones, above all on diamond, SiC and nitrides.", "warnings": ["Nothing tests how far the two crystals would react in time, or whether this interface could be grown. Other faces, endings or oxygen contents can give very different values."], "caution": "Some of these results are doubtful; see the notes after them.", "substrate": {"formula": "Y2Si2O7", "space_group": "C2/m", "lattice_lengths_A": [6.876, 8.965, 4.718], "face": "(010)", "cells_in_the_ending": 1, "outer_planes_before_relaxing": "Y, O₂ at 0.4 Å, Si₂O₃ at 1.7 Å", "on_the_relaxed_bare_face": "each element's outermost atom lies at a depth of 0.0 Å for Y, 0.1 Å for O and 1.4 Å for Si", "hse06_gap_eV": 6.62, "r2scan_rvv10_gap_without_spin_orbit_coupling_eV": 5.37, "spin_orbit_coupling_included": true, "bare_ionisation_energy_eV": 6.27, "bare_electron_affinity_eV": -0.35}, "film": {"formula": "Th", "space_group": "Fm-3m", "lattice_lengths_A": [5.022, 5.022, 5.022], "face": "(111)", "cells_in_the_ending": 1, "outer_planes_before_relaxing": "Th, Th at 2.9 Å", "note": "The lattice lengths are the unstrained crystal's, and the bare levels the strained film's.", "bare_work_function_eV": 3.65}, "fit": "6 cells of Th(111) on 2 of Y₂Si₂O₇(010), with [10-1] along [100], in 63.5 Å² and 134 atoms; the film is strained by +0.5% and −3.5% in the plane and +0.9% along its normal", "values": {"electron_barrier_eV": 1.75, "hole_barrier_eV": 4.87, "work_of_separation_J_per_m2": 1.39, "shortest_distance_across_A": 2.35, "interface_dipole_eV": 2.24}, "standard_errors": {}, "definitions": {"electron_barrier_eV": "The substrate's conduction edge less the Fermi level.", "hole_barrier_eV": "The Fermi level less the substrate's valence edge.", "work_of_separation_J_per_m2": "The energy to part the interface into two relaxed slabs, with the film still strained.", "shortest_distance_across_A": "The shortest distance between an atom of the substrate and one of the film.", "interface_dipole_eV": "How far joining raises the film's levels against the substrate's, from where a common vacuum level puts them."}, "search": ["the learned potential PET-MAD, with D3's dispersion, relaxed 32 placings, and has a work of separation of 1.42 J/m² for this one", "Y₂Si₂O₇ ends, before relaxing and in one cell of its face, in Y, O₂ at 0.4 Å, Si₂O₃ at 1.7 Å"], "other_endings": [], "bonding": "shortest distance across 2.35 Å (Th–O, the film's atom first); contacts within 1.17 times their covalent radii and 0.7 Å of both atoms' shortest: Th–O 6.3 per nm² at 2.35–2.41 Å, Th–Y 4.7 per nm² at 3.22–3.54 Å", "structure": {"cell_A": [[-1.398, 6.732, 0.0], [-9.435, 0.0, 0.0], [0.0, 0.0, 46.08]], "symbols": "Y O O Si Si O O O O O Y Y O O Si Si O O O O O Y Y O O Si Si O O O O O Y Y O O Si Si O O O O O Y Y O O Si Si O O O O O Y Y O O Si Si O O O O O Y Y O O Si Si O O O O O Y Y O O Si Si O O O O O Y Y O O Si Si O O O O O Y Y O O Si Si O O O O O Y Th Th Th Th Th Th Th Th Th Th Th Th Th Th Th Th Th Th Th Th Th Th Th Th", "substrate_atoms": 110, "positions_from_the_learned_potential_A": [[-5.42, 3.37, 6.8], [-3.86, 1.82, 6.85], [-2.26, 4.91, 6.85], [-3.04, 5.27, 8.22], [-3.08, 1.46, 8.22], [-3.76, 6.73, 8.22], [-4.3, 4.23, 8.38], [-1.82, 2.5, 8.38], [-2.1, 5.16, 9.57], [-4.01, 1.57, 9.57], [-5.42, 3.37, 10.1], [-4.72, 0.0, 11.01], [-4.7, 4.97, 11.46], [-1.42, 1.76, 11.46], [-2.34, 1.9, 12.79], [-3.77, 4.84, 12.79], [-3.06, 3.37, 12.79], [-3.54, 0.81, 12.79], [-2.57, 5.93, 12.79], [-1.42, 1.78, 14.13], [-4.7, 4.96, 14.13], [-4.72, 0.0, 14.53], [-5.42, 3.37, 15.53], [-4.0, 1.59, 15.93], [-2.12, 5.14, 15.93], [-3.04, 5.26, 17.27], [-3.07, 1.47, 17.27], [-2.36, 0.0, 17.27], [-4.24, 4.17, 17.27], [-1.87, 2.56, 17.27], [-2.12, 5.14, 18.61], [-4.0, 1.59, 18.61], [-5.42, 3.37, 19.01], [-4.72, 0.0, 20.01], [-4.7, 4.96, 20.41], [-1.42, 1.78, 20.41], [-2.34, 1.9, 21.75], [-3.77, 4.84, 21.75], [-3.06, 3.37, 21.75], [-3.54, 0.81, 21.75], [-2.57, 5.93, 21.75], [-1.44, 1.77, 23.11], [-4.69, 4.95, 23.1], [-4.72, 0.0, 23.49], [-5.42, 3.37, 24.47], [-4.07, 1.59, 24.98], [-2.09, 5.15, 24.89], [-3.0, 5.32, 26.23], [-3.07, 1.48, 26.26], [-2.33, 0.04, 26.17], [-4.21, 4.23, 26.25], [-1.88, 2.59, 26.2], [-2.07, 5.25, 27.57], [-3.86, 1.66, 27.68], [-5.42, 3.37, 27.83], [-0.7, 3.37, 6.8], [-8.57, 1.82, 6.85], [-6.98, 4.91, 6.85], [-7.76, 5.27, 8.22], [-7.8, 1.46, 8.22], [-8.48, 6.73, 8.22], [-9.02, 4.23, 8.38], [-6.54, 2.5, 8.38], [-6.82, 5.16, 9.57], [-8.73, 1.57, 9.57], [-0.7, 3.37, 10.1], [-9.44, 0.0, 11.01], [-9.42, 4.97, 11.46], [-6.13, 1.76, 11.46], [-7.06, 1.9, 12.79], [-8.49, 4.84, 12.79], [-7.78, 3.37, 12.79], [-8.26, 0.81, 12.79], [-7.29, 5.93, 12.79], [-6.14, 1.78, 14.13], [-9.41, 4.96, 14.13], [-0.0, 0.0, 14.53], [-0.7, 3.37, 15.53], [-8.72, 1.59, 15.93], [-6.84, 5.14, 15.93], [-7.76, 5.26, 17.27], [-7.79, 1.47, 17.27], [-7.08, 0.0, 17.27], [-8.96, 4.17, 17.27], [-6.59, 2.56, 17.27], [-6.84, 5.14, 18.61], [-8.72, 1.59, 18.61], [-0.7, 3.37, 19.01], [-0.0, 0.0, 20.01], [-9.41, 4.96, 20.41], [-6.14, 1.78, 20.41], [-7.06, 1.9, 21.75], [-8.49, 4.84, 21.75], [-7.78, 3.37, 21.75], [-8.26, 0.81, 21.75], [-7.29, 5.93, 21.75], [-6.14, 1.78, 23.1], [-9.39, 4.96, 23.1], [-9.44, 0.0, 23.47], [-0.7, 3.37, 24.45], [-8.75, 1.59, 24.9], [-6.77, 5.14, 24.97], [-7.77, 5.25, 26.25], [-7.83, 1.41, 26.23], [-8.5, 6.7, 26.16], [-8.96, 4.15, 26.2], [-6.63, 2.5, 26.25], [-6.97, 5.08, 27.67], [-8.76, 1.48, 27.58], [-10.13, 3.36, 27.89], [-3.76, 5.36, 39.28], [-5.37, 6.21, 36.44], [-5.02, 0.89, 33.35], [-3.35, 1.28, 30.03], [-7.14, 6.48, 39.28], [-7.35, 0.6, 36.44], [-8.62, 2.16, 33.82], [-6.92, 2.17, 30.96], [-9.12, 0.87, 39.28], [-1.29, 1.72, 36.44], [-2.65, 3.32, 33.74], [-10.13, 3.37, 31.17], [-3.06, 1.99, 39.28], [-4.67, 2.84, 36.44], [-6.03, 4.28, 33.61], [-4.04, 4.59, 30.94], [-6.44, 3.11, 39.28], [-8.05, 3.97, 36.44], [-9.23, 5.64, 33.27], [-7.43, 5.52, 30.02], [-9.82, 4.23, 39.28], [-1.99, 5.09, 36.44], [-1.67, 0.05, 33.16], [-1.41, 6.71, 29.35]], "relaxed_positions_A": [[-5.42, 3.37, 6.8], [-3.86, 1.82, 6.85], [-2.26, 4.91, 6.85], [-3.04, 5.27, 8.22], [-3.08, 1.46, 8.22], [-3.76, 6.73, 8.22], [-4.3, 4.23, 8.38], [-1.82, 2.5, 8.38], [-2.1, 5.16, 9.57], [-4.01, 1.57, 9.57], [-5.42, 3.37, 10.1], [-4.72, 0.0, 11.01], [-4.7, 4.97, 11.46], [-1.42, 1.76, 11.46], [-2.34, 1.9, 12.79], [-3.77, 4.84, 12.79], [-3.06, 3.37, 12.79], [-3.54, 0.81, 12.79], [-2.57, 5.93, 12.79], [-1.42, 1.78, 14.13], [-4.7, 4.96, 14.13], [-4.72, 0.0, 14.53], [-5.42, 3.37, 15.53], [-4.0, 1.59, 15.93], [-2.12, 5.14, 15.93], [-3.04, 5.26, 17.27], [-3.07, 1.47, 17.27], [-2.36, 0.0, 17.27], [-4.24, 4.17, 17.27], [-1.87, 2.56, 17.27], [-2.12, 5.14, 18.61], [-4.0, 1.59, 18.61], [-5.42, 3.37, 19.01], [-4.72, 0.0, 20.01], [-4.7, 4.96, 20.41], [-1.42, 1.78, 20.41], [-2.34, 1.9, 21.75], [-3.77, 4.84, 21.75], [-3.06, 3.37, 21.75], [-3.54, 0.81, 21.75], [-2.57, 5.93, 21.75], [-1.43, 1.76, 23.09], [-4.7, 4.95, 23.09], [-4.72, -0.0, 23.52], [-5.42, 3.36, 24.5], [-4.07, 1.6, 24.98], [-2.12, 5.12, 24.84], [-3.0, 5.32, 26.2], [-3.06, 1.48, 26.25], [-2.32, 0.04, 26.07], [-4.21, 4.23, 26.26], [-1.88, 2.59, 26.17], [-2.02, 5.28, 27.51], [-3.83, 1.63, 27.68], [-5.42, 3.37, 27.87], [-0.7, 3.37, 6.8], [-8.57, 1.82, 6.85], [-6.98, 4.91, 6.85], [-7.76, 5.27, 8.22], [-7.8, 1.46, 8.22], [-8.48, 6.73, 8.22], [-9.02, 4.23, 8.38], [-6.54, 2.5, 8.38], [-6.82, 5.16, 9.57], [-8.73, 1.57, 9.57], [-0.7, 3.37, 10.1], [-9.44, 0.0, 11.01], [-9.42, 4.97, 11.46], [-6.13, 1.76, 11.46], [-7.06, 1.9, 12.79], [-8.49, 4.84, 12.79], [-7.78, 3.37, 12.79], [-8.26, 0.81, 12.79], [-7.29, 5.93, 12.79], [-6.14, 1.78, 14.13], [-9.41, 4.96, 14.13], [0.0, 0.0, 14.53], [-0.7, 3.37, 15.53], [-8.72, 1.59, 15.93], [-6.84, 5.14, 15.93], [-7.76, 5.26, 17.27], [-7.79, 1.47, 17.27], [-7.08, 0.0, 17.27], [-8.96, 4.17, 17.27], [-6.59, 2.56, 17.27], [-6.84, 5.14, 18.61], [-8.72, 1.59, 18.61], [-0.7, 3.37, 19.01], [0.0, 0.0, 20.01], [-9.41, 4.96, 20.41], [-6.14, 1.78, 20.41], [-7.06, 1.9, 21.75], [-8.49, 4.84, 21.75], [-7.78, 3.37, 21.75], [-8.26, 0.81, 21.75], [-7.29, 5.93, 21.75], [-6.13, 1.78, 23.09], [-9.4, 4.97, 23.09], [-9.43, 0.0, 23.49], [-0.7, 3.37, 24.45], [-8.73, 1.61, 24.86], [-6.77, 5.12, 24.97], [-7.78, 5.25, 26.25], [-7.83, 1.41, 26.21], [-8.51, 6.69, 26.06], [-8.95, 4.14, 26.19], [-6.62, 2.5, 26.27], [-6.99, 5.11, 27.67], [-8.8, 1.43, 27.53], [-10.13, 3.35, 27.88], [-3.66, 5.38, 39.28], [-5.26, 6.23, 36.44], [-5.26, 0.94, 33.43], [-3.44, 1.2, 30.0], [-7.03, 6.5, 39.28], [-7.24, 0.62, 36.44], [-8.68, 2.09, 33.71], [-6.87, 2.25, 30.9], [-9.01, 0.89, 39.28], [-1.18, 1.74, 36.44], [-2.66, 3.17, 33.65], [-10.12, 3.33, 31.09], [-2.96, 2.01, 39.28], [-4.56, 2.87, 36.44], [-6.04, 4.42, 33.56], [-4.04, 4.5, 30.89], [-6.34, 3.13, 39.28], [-7.94, 3.99, 36.44], [-9.37, 5.6, 33.36], [-7.38, 5.57, 30.01], [-9.71, 4.25, 39.28], [-1.88, 5.11, 36.44], [-1.83, -0.04, 33.3], [-1.4, 6.69, 29.28]], "largest_force_eV_per_A": 0.07}, "notes_on_the_results": {"warnings": ["The joined cell has rearranged, moving an atom of Th in Th by 1.4 Å, and another search could end elsewhere."]}, "run_times": ["structure search with the learned potential PET-MAD and D3 (134 atoms): 299 s on 16 vCPUs (Intel Xeon).", "r²SCAN+rVV10 potentials and edges of a bulk crystal in our DFT code (11 atoms): 6 s on 16 vCPUs (AMD EPYC).", "HSE06 band edges of a bulk crystal in our DFT code (11 atoms): 8 s on 16 vCPUs (AMD EPYC).", "r²SCAN+rVV10 relaxation of a slab in our DFT code (134 atoms): 1,807 s on 16 vCPUs (Intel Xeon).", "r²SCAN+rVV10 single point of a slab in our DFT code, 2 runs (110 to 134 atoms): 199 to 471 s each on 16 vCPUs (Intel Xeon).", "r²SCAN+rVV10 relaxation of a slab in our DFT code (110 atoms): 101 s on 16 vCPUs (Intel Xeon).", "r²SCAN+rVV10 relaxation of a slab in our DFT code (24 atoms): 398 s on 16 vCPUs (Intel Xeon).", "r²SCAN+rVV10 single point of a slab in our DFT code (24 atoms): 103 s on 16 vCPUs (Intel Xeon)."]}